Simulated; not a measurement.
{"formula": "Cu18Ga", "space_group": "R-3", "property": "orbital make-up of the electronic states", "method": {"name": "r²SCAN, with Löwdin's projections of the states", "program": "our DFT code", "known_error": "In our tests on 61 crystals, our DFT code and VASP agreed within 0.05 eV on a centre and 1 point on a share nine times in ten, but another choice of orbitals often changes a share by 10 to 60% of itself, and typically moves a centre by 0.1 eV, or by 0.3 for an early metal's d and 0.7 for a metal's p."}, "notes": ["Our DFT code projects the states on free atoms' orbitals, made orthogonal by Löwdin's method, and our own script averages over energy, so counts and shares are approximate.", "A shell's centre is the mean energy of the middle 80% of its filled states, over all its element's atoms, and its marks are the means around their 10% and 90% points. Its count includes its share of the bonds, so a formally empty shell has one too.", "Energies are from the Fermi level, and states are counted down to −12 eV, or −17 for Ga 4s and Ga 4p. A shell may have gaps between its marks, so its centre is a mean and needn't be a level. Weight in a distant band can pull a mark far out, and the centre too.", "Densities of states are of both spins, and are converged to about 5%, except beside narrow peaks and in dips. Those at the Fermi level are averaged over about 0.1 eV, so beside a steep edge they take in its tail."], "caution": "Some of these results are doubtful; see the notes after them.", "values": {"filled_shells": {"Cu 3d": {"electrons_per_atom": 9.8, "centre_eV": -3.1, "lower_mark_eV": -4.7, "upper_mark_eV": -1.8}, "Ga 4s": {"electrons_per_atom": 1.4, "centre_eV": -7.34, "lower_mark_eV": -9.9, "upper_mark_eV": -1.3}, "Ga 4p": {"electrons_per_atom": 3.0, "centre_eV": -4.22, "lower_mark_eV": -7.4, "upper_mark_eV": -0.6}}, "states_at_the_fermi_level_per_eV_per_atom": 0.29, "mean_states_per_eV_per_atom_in_ranges_from_the_fermi_level": {"−1.5 to 0 eV": 0.35, "−0.3 to 0 eV": 0.29, "0 to 0.3 eV": 0.28, "0 to 1.5 eV": 0.26}, "shares_at_the_fermi_level_percent": {"Cu 3d": 33, "Ga 4p": 9, "Ga 4s": 2, "the rest": 56}, "states_at_the_fermi_level_per_eV_per_atom_of_its_element": {"Cu 3d": 0.1, "Ga 4s": 0.11, "Ga 4p": 0.5}}, "structure": {"cell": {"a": 11.072, "c": 6.222}, "sites": [["Cu", "18f", 0.0175, 0.1411, 0.6645], ["Cu", "18f", 0.0354, 0.2814, 0.3331], ["Cu", "18f", 0.0687, 0.561, 0.6664], ["Ga", "3a", 0, 0, 0]], "relaxed_in": "r²SCAN", "starting_structure": "a guess, made by putting other elements into another crystal's structure, and relaxing or resizing it with learned potentials"}, "ground_state": {"method": "r²SCAN", "program": "our DFT code", "energy_above_hull_meV_per_atom": 2, "magnetic_order": "none"}, "notes_on_the_results": {"notes": ["Within 1.5 eV of the Fermi level the density of states, per eV and atom and averaged over about 0.1 eV, is highest (0.49) at the lower end of that range. Within 1.5 eV of the Fermi level it is lowest (0.23) at the upper end of that range.", "The rest of the states lies in shells that aren't named, such as most elements' outer s, or in no orbital, as between the atoms. At the Fermi level it is so large that the named shells are a poor description. Most metals' empty p shells aren't projected on, so their neighbours' counts and shares take in part of that weight."]}, "run_times": {"this_property": ["Our DFT code, r²SCAN single point with density of states (19 atoms, 7×7×7 k-mesh, 13×13×13 k-mesh for the density of states): 2.5 min on 16 vCPUs (Intel Xeon)."]}}